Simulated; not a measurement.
{"formula": "EuPd(IO3)4", "space_group": "P1", "property": "orbital make-up of the electronic states", "method": {"name": "r²SCAN, with Löwdin's projections of the states", "program": "our DFT code", "known_error": "In our tests on 61 crystals, our DFT code and VASP agreed within 0.05 eV on a centre and 1 point on a share nine times in ten, but another choice of orbitals often changes a share by 10 to 60% of itself, and typically moves a centre by 0.1 eV, or by 0.3 for an early metal's d and 0.7 for a metal's p."}, "notes": ["Our DFT code projects the states on free atoms' orbitals, made orthogonal by Löwdin's method, and our own script averages over energy, so counts and shares are approximate.", "A shell's centre is the mean energy of the middle 80% of its filled states, over all its element's atoms, and its marks are the means around their 10% and 90% points. Its count includes its share of the bonds, so a formally empty shell has one too.", "What a shell has below the lowest energy that is counted, as in the 2s bands of N, O and F, is left out, so its count can be short.", "Energies are from the Fermi level, and states are counted down to −12 eV. A shell may have gaps between its marks, so its centre is a mean and needn't be a level. Weight in a distant band can pull a mark far out, and the centre too.", "Densities of states are of both spins, and are converged to about 5%, except beside narrow peaks and in dips. Those at the Fermi level are averaged over about 0.1 eV, so beside a steep edge they take in its tail.", "The rest of the states lies in shells that aren't named, such as most elements' outer s, or in no orbital, as between the atoms. Most metals' empty p shells aren't projected on, so their neighbours' counts and shares take in part of that weight.", "The d shell of Eu is wide enough to take in part of the neighbours' states, so its weight in the filled states and at the Fermi level can be too high.", "These states are calculated without spin–orbit coupling, which would split Eu 4f and I 5p.", "The remaining notes are on the crystal's structure and ground state.", "r²SCAN can make the volume of a compound of divalent Eu 5% too small.", "r²SCAN can choose the wrong magnetic order in a metal."], "caution": "The crystal's structure or ground state is in some doubt; see the notes after the results.", "structure": {"cell": {"a": 5.617, "b": 7.164, "c": 8.226, "alpha": 105.65, "beta": 96.84, "gamma": 111.57}, "sites": [["Eu", "1a", -0.0004, 0.0001, 0.0129], ["Pd", "1a", 0.2123, 0.0087, 0.459], ["I", "1a", 0.3075, 0.6377, 0.1708], ["I", "1a", 0.3112, 0.7127, 0.6977], ["I", "1a", 0.612, 0.3511, 0.8415], ["I", "1a", 0.6967, 0.3099, 0.3253], ["O", "1a", 0.0269, 0.3766, 0.0769], ["O", "1a", 0.0886, 0.7758, 0.2221], ["O", "1a", 0.0908, 0.8122, 0.6006], ["O", "1a", 0.1811, 0.7307, 0.8916], ["O", "1a", 0.3, 0.2539, 0.6808], ["O", "1a", 0.3365, 0.1999, 0.3128], ["O", "1a", 0.4197, 0.6369, 0.3848], ["O", "1a", 0.4575, 0.2804, 0.0129], ["O", "1a", 0.6137, 0.9588, 0.7848], ["O", "1a", 0.6459, 0.6257, 0.9064], ["O", "1a", 0.7174, 0.0597, 0.2209], ["O", "1a", 0.8199, 0.3512, 0.5508]], "relaxed_in": "r²SCAN", "starting_structure": "a guess, made by putting other elements into another crystal's structure, and relaxing or resizing it with learned potentials"}, "values": {"filled_shells": {"Eu 5d": {"electrons_per_atom": 0.8, "centre_eV": -5.96, "lower_mark_eV": -8.7, "upper_mark_eV": -3.7}, "Eu 4f": {"electrons_per_atom": 6.8, "centre_eV": -0.38, "lower_mark_eV": -0.6, "upper_mark_eV": -0.1}, "Pd 4d": {"electrons_per_atom": 8.6, "centre_eV": -3.01, "lower_mark_eV": -6.7, "upper_mark_eV": -2.1}, "I 5p": {"electrons_per_atom": 2.2, "centre_eV": -7.86, "lower_mark_eV": -9.0, "upper_mark_eV": -4.6}, "O 2p": {"electrons_per_atom": 4.8, "centre_eV": -5.27, "lower_mark_eV": -8.4, "upper_mark_eV": -3.6}}, "states_at_the_fermi_level_per_eV_per_atom": 0.41, "mean_states_per_eV_per_atom_in_ranges_from_the_fermi_level": {"−1.5 to 0 eV": 0.26, "−0.3 to 0 eV": 0.57, "0 to 0.3 eV": 0.18, "0 to 1.5 eV": 0.24}, "shares_at_the_fermi_level_percent": {"Eu 4f": 58, "Pd 4d": 18, "O 2p": 13, "I 5p": 5, "the rest": 5}, "states_at_the_fermi_level_per_eV_per_atom_of_its_element": {"Eu 5d": 0.027, "Eu 4f": 4.34, "Pd 4d": 1.37, "I 5p": 0.097, "O 2p": 0.082}}, "ground_state": {"method": "r²SCAN", "program": "our DFT code", "energy_above_hull_meV_per_atom": 45, "magnetic_order": "ferromagnetic", "kind_of_order_is_decided_in_this_method": false}, "notes_on_the_results": {"notes": ["Within 1.5 eV of the Fermi level the density of states, per eV and atom and averaged over about 0.1 eV, is highest (0.91) at −0.30 eV. It stays above half of that from −0.62 to −0.18 eV. Unaveraged, it is under 0.002, as in a gap or a very light band, from about −1.98 to −0.58 eV.", "The remaining notes are on the crystal's structure and ground state.", "The magnetic order is undecided, since the lowest states are too close to rank with confidence.", "r²SCAN puts europium's filled 4f states too high, which often closes a gap, and then makes its magnetic order unreliable. In that functional the crystal's electrons nearly fill whole bands, so the real one may well be a semiconductor.", "The ground state leaves out spin–orbit coupling, which would change its few states at the Fermi level."]}, "run_times": {"this_property": ["Our DFT code, r²SCAN single point with density of states (18 atoms, 210 k-points, 1,287-point k-mesh for the density of states, spin-polarised): 22 min on 16 vCPUs (Intel Xeon)."]}}